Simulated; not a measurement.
{"formula": "Rb2GeW3O12", "space_group": "C2", "property": "band gap", "method": {"name": "HSE06, without phonons or spin–orbit coupling, but for the values that name the coupling", "program": "dft"}, "notes": ["The change that spin–orbit coupling makes to the gap is from HSE06 made self-consistent with it.", "Coordinates of k are in the reciprocal axes of the conventional cell."], "structure": {"cell": {"a": 11.992, "b": 7.367, "c": 7.048, "beta": 122.67}, "sites": [["Rb", "4c", 0.1341, 0, 0.3711], ["Ge", "2a", 0, 0.4458, 0], ["W", "2b", 0, 0.4874, 0.5], ["W", "4c", 0.2495, 0.2326, 0.9799], ["O", "4c", 0.0592, 0.4483, 0.3071], ["O", "4c", 0.1233, 0.6282, 0.0576], ["O", "4c", 0.1245, 0.2655, 0.0576], ["O", "4c", 0.1291, 0.6466, 0.6844], ["O", "4c", 0.1326, 0.2752, 0.6815], ["O", "4c", 0.1807, 0.9572, 0.9433]], "relaxed_in": "r²SCAN", "starting_structure": "a guess, made by putting other elements into another crystal's structure, and relaxing or resizing it with learned potentials"}, "values": {"band_gap_eV": 4.22, "gap_type": "indirect", "valence_top_at": "zone-boundary point k = (1, 0, −0.5)", "conduction_bottom_at": "zone-boundary point k = (1, 0, 0)", "least_direct_gap_eV": 4.29, "least_direct_gap_at": "zone-boundary point k = (1, 0, 0)", "band_gap_with_spin_orbit_eV": 4.19, "least_direct_gap_with_spin_orbit_eV": 4.26}, "ground_state": {"method": "r²SCAN", "program": "dft", "energy_above_hull_meV_per_atom": 0, "band_gap_eV": 3.23, "band_gap_with_spin_orbit_eV": 3.19, "magnetic_order": "none"}, "notes_on_the_results": {"on_the_method": {"known_error": "In our tests on 35 oxides of early transition metals to which it gave over 4 eV, HSE06's gap was always wider than the measured one, mostly an edge of absorption, by 1.0 eV on average."}}, "run_times": {"this_property": ["HSE06 single point with band energies, 2 runs (18 atoms): 15 s (16 k-points, bands at 2 k-points) and 25 s (3×3×3 k-mesh, bands at 5 k-points) on 16 vCPUs.", "HSE06+SOC single point with band energies (18 atoms, 16 k-points, bands at 2 k-points): 1.8 min on 16 vCPUs (AMD EPYC).", "Together these used 39 vCPU-minutes."]}}